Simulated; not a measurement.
{"formula": "Sr2(AsO4)Br", "space_group": "Pbcm", "property": "Bader charges", "method": {"name": "r²SCAN, with Bader's analysis of the density", "program": "our DFT code", "known_error": "In our tests on over 100 crystals, our DFT code's and VASP's mean charges of an element differed by 0.01 e in the median, and by about 0.3 e at most, in perchlorates, where our DFT code's match a calculation with all the electrons."}, "notes": ["A Bader charge is not an oxidation state: in a salt it's usually smaller, and in an alloy it also counts how the atoms share the space.", "Our own script averages the atoms' charges, and gives any maximum of the density on a bond between two like atoms of a non-metal or metalloid to those atoms.", "The remaining notes are on the crystal's structure and ground state.", "The gap in r²SCAN is typically 20 to 30% too narrow, by our tests."], "structure": {"cell": {"a": 6.531, "b": 7.513, "c": 11.588}, "sites": [["Sr", "4c", 0.12, 0.25, 0], ["Sr", "4d", 0.3829, 0.53, 0.25], ["As", "4c", 0.6211, 0.25, 0], ["O", "8e", 0.2245, 0.5756, 0.0298], ["O", "8e", 0.4641, 0.2313, 0.6167], ["Br", "4d", 0.0598, 0.8726, 0.25]], "relaxed_in": "r²SCAN", "starting_structure": "a guess, made by putting other elements into another crystal's structure, and relaxing or resizing it with learned potentials"}, "values": {"mean_charges_e": {"Sr": 1.66, "As": 2.78, "O": -1.33, "Br": -0.8}, "mean_basin_volumes_Å3": {"Sr": 17.4, "As": 7.6, "O": 15.7, "Br": 36.9}}, "ground_state": {"method": "r²SCAN", "program": "our DFT code", "energy_above_hull_meV_per_atom": 0, "magnetic_order": "none"}, "run_times": {"this_property": ["Our DFT code, r²SCAN single point with Bader charges (32 atoms, 90 k-points): 24 s on 16 vCPUs (Intel Xeon)."]}}